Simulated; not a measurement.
{"formula": "HfCrC", "space_group": "P-62m", "property": "plasma frequency and Fermi velocity", "method": {"name": "r²SCAN", "program": "The DFT code and BoltzTraP2 26.3.1", "known_error": "In our tests on 28 metals, its plasma frequencies missed the measured ones by 13% in the median and were mostly too high, most of all in the magnets Fe and FeSn, at 1.7 and 2.6 times the measured."}, "notes": ["BoltzTraP2 interpolated the bands from 176 irreducible k-points. The sums over the Fermi surface are at 300 K, without spin–orbit coupling. The plasma frequency is Drude's, unscreened. All electrons are taken to have one mean free path λ, which isn't calculated. Correlations that make electrons heavier are left out.", "These are the figures of the magnetic order that is given, and can change much with that order.", "The remaining notes are on the crystal's structure and ground state.", "r²SCAN can give a metal moments that are too large, or that the real one lacks, and can choose the wrong order."], "structure": {"cell": {"a": 6.16, "c": 3.207}, "sites": [["Hf", "3f", 0.409, 0, 0], ["Cr", "3g", 0.7619, 0, 0.5], ["C", "1a", 0, 0, 0], ["C", "2d", "1/3", "2/3", 0.5]], "relaxed_in": "r²SCAN", "starting_structure": "a guess, made by putting other elements into a known structure and scaling its cell"}, "values": {"plasma_frequency_eV": 2.36, "rms_fermi_velocity_1e5_m_per_s": 3.02, "resistivity_times_mean_free_path_1e-16_ohm_m2": 28.8, "lowest_plasma_frequency_eV": 1.67, "highest_plasma_frequency_eV": 3.33, "resistivity_times_mean_free_path_along_best_axis_1e-16_ohm_m2": 14.0, "resistivity_times_mean_free_path_along_worst_axis_1e-16_ohm_m2": 61.4, "spin_polarisation_of_current_percent": -34}, "ground_state": {"method": "r²SCAN", "program": "dft", "energy_above_hull_meV_per_atom": 506, "magnetic_order": "ferromagnetic"}, "notes_on_the_results": {"notes": ["The plasma frequency is 1.67 eV in the ab plane and 3.33 along c, with a root mean square of 2.36.", "The resistivity times λ is 61.4 × 10⁻¹⁶ Ω m² in the ab plane and 14.0 along c, with a harmonic mean of 28.8.", "The mean plasma frequency is 1.35 eV for the majority spin and 1.93 eV for the minority spin, which add in squares. In these sums the two spins have 0.12 and 0.15 states per eV and atom, with root-mean-square velocities of 2.60 and 3.32 × 10⁵ m/s. With one relaxation time, the current's spin polarisation is 34%, in favour of the minority spin."]}, "run_times": {"this_property": ["r²SCAN single point with band energies, 3 runs (9 atoms, 960 k-points, spin-polarised): from 17 s (bands at 80 k-points) to 30 s (bands at 320 k-points) on 16 vCPUs (AMD EPYC), summing to 67 s.", "BoltzTraP2, band interpolation and Boltzmann transport, 2 runs (9 atoms, 11 bands): 5 s (80 irreducible k-points) and 5 s (176 irreducible k-points) on 4 vCPUs (Intel Xeon).", "Together these used 19 vCPU-minutes."]}}